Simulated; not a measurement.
{"reaction": "ZrCl4 + N2H4 → Zr(NH2NH)Cl3 + HCl", "what": "Protolysis in the gas: the NH2NH of N2H4 takes the place of Cl on Zr, and that leaves with its H.", "about": "One reaction of two uncharged molecules in the gas. The first is a precursor for atomic layer or chemical vapour deposition, a fragment of one or the product of its earlier exchanges, and the other a co-reactant, etchant, by-product or radical that it may meet. Such reactions run where doses overlap, and are only analogues of those on a surface. The reaction was listed by rule, so the same pair may react faster in another way, and its molecules may never have been made. Each is taken as a monomer, though some, such as BH3 and many of Al's, dimerise. Formulas show which atoms are joined, and no multiple bonds.", "method": {"program": "PySCF 2.15.1, in Gaussian basis sets with density fitting. Elements beyond Kr have scalar-relativistic core potentials, and lighter ones no relativity.", "search": "The learned potential OrbMol-v2 searched each molecule's shapes, conformers and spins. It sought the path from random guesses with the bonds half made, and by drawing the free molecules together, and followed each saddle down on both sides. Isomers of one complex are taken to interconvert freely.", "structures": "The lowest few forms of each molecule and the lowest path's saddles were relaxed in ωB97X-D3(BJ), in def2-TZVP with def2-SVP on C and H. So were that path's intermediates, and the reactants' complex and the deepest one where the potential binds them by over 34 kJ/mol, in one whole spin. That functional also gave the harmonic vibrations (by finite differences), the dipoles, the Mayer bond orders and the Hirshfeld charges, whose free atoms are spherical, spin-restricted Hartree–Fock ones.", "energies": "Single points on those structures in def2-TZVPD, with no counterpoise correction. ωB97M-V is the main method, and each molecule has the spin that is lowest in it. Open shells are unrestricted, and so is a singlet saddle, pair's complex or molecule with a partly filled d shell, where ωB97X-D3(BJ) finds that lower. Those states were tested for stability only in that functional, from which the others start. The d⁰ molecules of Cr, Ru and Os were tested too, unless a doubt says otherwise, but are taken as open shells only where all four functionals prefer that by 8 kJ/mol or more, since exact exchange favours it. Other singlet molecules are restricted and untested. r²SCAN has no exact exchange, and usually puts barriers too low. Spin–orbit coupling is left out, but for the levels of free O, OH and halogen atoms, which are from separate first-order PBE0 runs in our DFT code.", "CCSD(T)": "On restricted Hartree–Fock orbitals with a frozen core, in def2-TZVPP, plus MP2's change on going to def2-QZVPP. It isn't extrapolated to a complete basis. Transition metals' outer s and p shells, and the d shells of Ga to Br and In to I, are correlated in these valence bases with no counterpoise correction, which overbinds their saddles and complexes (by up to 26 kJ/mol, or 39%, in a few tests in MP2).", "thermal_terms": "Ideal gases at 1 bar, of rigid rotors with unscaled harmonic vibrations, each in one conformer. The entropy of modes under about 100 cm⁻¹ is damped by Grimme's formula. All the methods share these terms.", "rates": "Transition-state theory from the free reactants over each saddle, with Eckart's tunnelling. That is in series with their meeting, as hard spheres 5 Å across, and with the products' parting, by detailed balance with such a meeting (or for a single product, with its falling apart at kT/h). They're forward rates, in the limit of high pressure, with any complex in a steady state. An error of 10 kJ/mol changes one eightfold at 300 °C. The shared entropies' error can be tenfold too, and isn't in the spread."}, "known_errors": ["Against measurements on small molecules, ωB97M-V missed three of our five marks. Its reaction enthalpies are off by 7 kJ/mol on average (8%) in 27 cases with no transition metal, which passed, and by 20 (24%) in 14 with one, which missed. Its 16 rates of abstraction are off threefold on average, which passed. Its 12 other rates are off twentyfold, and their changes between like cases by 106%, which missed. The worst are its only two of transition metals: Ti(NMe2)4 with NH3 is ten million times too slow, for no known reason, and Fe(CO)4 with H2, which changes spin, 20,000 times too fast. Its 20 activation energies are off by 7 kJ/mol (42%), which missed. In that order CCSD(T), which lacks that Ti case, is off by 6%, 16%, elevenfold, eightfold and 21%. Four more cases have no calculated rate. Nearly all the rates are of silanes and germanes, and none is of Mo, W, Ru, Rh or Ir, nor of an exchange between centres, a silylation, an addition to an oxo or a transfer of O.", "In 47 random cases with a rate, most of them small, a separate search from other random starts gave one over ten times higher in 1 (2%), by 300,000 times, and over ten times lower in 2.", "DFT refines only the potential's lowest saddle for a stage, unless that fails. "], "molecules": {"ZrCl4": {"spin": "singlet", "reacting_bonds": ["Zr–Cl 2.31 Å, order 1.12"], "charges_e": ["Zr +0.63"], "dipole_D": 0.01, "symmetry_number": 12}, "N2H4": {"spin": "singlet", "reacting_bonds": ["H–N 1.02 Å, order 0.99"], "dipole_D": 2.04, "symmetry_number": 2}, "Zr(NH2NH)Cl3": {"spin": "singlet", "reacting_bonds": ["Zr–N 1.99 Å, order 0.94; summed over that group's 2 donor atoms, 1.32"], "charges_e": ["Zr +0.61"], "dipole_D": 5.54, "symmetry_number": 1}, "HCl": {"spin": "singlet", "reacting_bonds": ["H–Cl 1.28 Å, order 0.99"], "dipole_D": 1.26, "symmetry_number": 1}}, "reaction_enthalpy_at_298_K_kJ_mol": {"ωB97M-V": 13.2, "PW6B95-D3(BJ)": 18.4, "PBE0-D3(BJ)": 18.5, "r²SCAN-D4": 18.9, "CCSD(T)": 11.2, "range": "7.7 kJ/mol, 48% of their mean size", "signs": "agree"}, "of_which_zero_point_kJ_mol": -11.7, "reaction_entropy_at_298_K_J_mol_K": -6.7, "ωB97M-V_reaction_free_energy_at_1_bar_kJ_mol": {"100 °C": 15.7, "200 °C": 16.1, "300 °C": 16.3, "400 °C": 16.3}, "paths": [{"whole_spin": "singlet", "tries": 256, "path": "The lowest found. A lower one may exist.", "stages": [{"saddle_between": "the reactants' complex and the products' complex, by descents in DFT", "imaginary_mode_cm-1": "157i", "enthalpy_over_the_free_reactants_at_298_K_kJ_mol": {"ωB97M-V": 10.4, "PW6B95-D3(BJ)": 15.8, "PBE0-D3(BJ)": 16.3, "r²SCAN-D4": 16.0, "CCSD(T)": 10.5, "range": "5.9 kJ/mol, 43% of their mean size", "signs": "agree"}, "of_which_zero_point_kJ_mol": -8.3, "entropy_at_298_K_J_mol_K": -142.8, "parting": ["Zr–Cl 3.03 Å, order 0.24", "H–N 2.26 Å, order 0.02"], "forming": ["Zr–N 2.05 Å, order 0.83; summed over that group's 2 donor atoms, 1.26", "H–Cl 1.29 Å, order 0.92"], "charge_on_the_first_reactants_atoms_e": -0.14, "structure_Å": "Zr 0.00 0.00 0.00; Cl -1.21 -0.35 2.02; Cl -2.79 0.85 -0.82; Cl 2.08 -0.97 0.45; Cl 0.45 2.27 -0.45; N -0.37 -0.78 -1.86; H -2.17 0.58 -1.92; H 0.04 -1.09 -2.73; N -0.86 -1.83 -1.03; H -0.28 -2.67 -1.01; H -1.84 -2.05 -1.15"}], "lowest_complexes_found": [{"what": "the reactants' complex", "enthalpy_over_the_free_reactants_at_298_K_kJ_mol": {"ωB97M-V": -110.9, "PW6B95-D3(BJ)": -105.8, "PBE0-D3(BJ)": -103.8, "r²SCAN-D4": -105.2, "range": "7.1 kJ/mol, 7% of their mean size", "signs": "agree"}, "entropy_at_298_K_J_mol_K": -162.4, "parting": ["Zr–Cl 2.42 Å, order 0.90", "H–N 1.01 Å, order 0.94"], "forming": ["Zr–N 2.35 Å, order 0.36; summed over that group's 2 donor atoms, 0.71", "H–Cl 2.80 Å, order 0.00"], "charge_on_the_first_reactants_atoms_e": -0.42}]}], "rates": {"°C": [100, 200, 300, 400], "log10_rate_constant_cm3_per_molecule_and_s": {"ωB97M-V": [-15.4, -14.9, -14.6, -14.3], "PW6B95-D3(BJ)": [-16.1, -15.5, -15.0, -14.7], "PBE0-D3(BJ)": [-16.2, -15.6, -15.1, -14.7], "r²SCAN-D4": [-16.2, -15.5, -15.1, -14.7], "CCSD(T)": [-15.4, -14.9, -14.6, -14.3], "range": [0.8, 0.7, 0.5, 0.4]}, "ωB97M-V_log10_chance_per_collision": [-6.0, -5.6, -5.3, -5.0], "ωB97M-V_limited_at_300_°C_by": "a saddle", "ωB97M-V_tunnelling_factor_at_the_highest_saddle": [1.0, 1.0, 1.0, 1.0]}, "run_times": ["search over shapes, conformers and spins, with the learned potential OrbMol-v2, 4 runs (2 to 9 atoms): 10 to 26 s each on 4 vCPUs (AMD EPYC, Intel Xeon).", "ωB97X-D3(BJ) relaxations and vibrations, and single points in four functionals, in PySCF, 2 runs (5 to 9 atoms): 164 to 354 s each on 8 vCPUs (AMD EPYC).", "ωB97X-D3(BJ) relaxations and vibrations, and single points in four functionals, in PySCF, 2 runs (2 to 6 atoms): 8 to 35 s each on 4 vCPUs (AMD EPYC).", "search for a reaction's path, with the learned potential OrbMol-v2, 2 runs (11 atoms): 186 to 584 s each on 16 vCPUs (AMD EPYC).", "ωB97X-D3(BJ) saddle search and vibrations, and single points in four functionals, in PySCF (11 atoms): 2,620 s on 8 vCPUs (AMD EPYC).", "ωB97X-D3(BJ) relaxation of a complex, its vibrations, and single points in four functionals, in PySCF (11 atoms): 676 s on 8 vCPUs (AMD EPYC).", "CCSD(T) in a triple-zeta basis, and MP2 in that and a quadruple-zeta one, in PySCF, 2 runs (9 to 11 atoms): 967 to 2,919 s each on 16 vCPUs (AMD EPYC, Intel Xeon).", "CCSD(T) in a triple-zeta basis, and MP2 in that and a quadruple-zeta one, in PySCF (5 atoms): 273 s on 8 vCPUs (AMD EPYC).", "CCSD(T) in a triple-zeta basis, and MP2 in that and a quadruple-zeta one, in PySCF, 2 runs (2 to 6 atoms): 4 to 22 s each on 4 vCPUs (AMD EPYC)."]}